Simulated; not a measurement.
{"material": "P6₃/mmc PtSb(10-10) on Fm-3m LiI(100)", "family": "metals on semiconductors and insulators", "design": {"substrate": "LiI", "film": "PtSb", "fit": 1}, "method": "One abrupt interface between two stoichiometric slabs in vacuum, at 0 K, with the film strained to the substrate. Each crystal was relaxed beforehand in r²SCAN+rVV10 in VASP. The learned potential PET-MAD ranked its faces and endings, and with D3 chose the arrangement, and but for a ferromagnet set the film's thinning and inner displacements and each slab's far face, which DFT holds as they are. r²SCAN+rVV10 in our DFT code (PAW, 480 eV, dipole correction) relaxed up to 6 Å on each side of the interface, and the same atoms of each slab alone, for up to three pairs of endings. The values are those of the pair with the highest work of separation less what its two cuts cost in the potential. Band edges are those of the unstrained bulk crystals in HSE06, plus any spin–orbit shift from r²SCAN in VASP, lined up by the atoms' potentials in each slab's middle, and followed to the interface along any field there.", "check_against_measurements": {"summary": "The barriers were compared with published measurements on 249 pairs, whatever face was measured and with a pair's two barriers related by its measured gap, and were 0.45 eV off for electrons and 0.53 for holes (root mean square), with the largest misses on wide gaps. Their differences between two substrates under one metal beat predicting none, though for electrons only narrowly without the gaps of over 5 eV, but those between two metals on one substrate didn't: they were 0.44 eV off against 0.38, though 70% of those measured at 0.2 eV or more had the right sign. The works were compared with those of 62 pairs, mostly from liquid drops on ceramics or glass and then raised by 28% (the median by which the solid metals' calculated surface energies exceed their liquids' measured surface tensions), and were 0.76 J/m² too high on average, most of all on nitrides, SiC and diamond, and their differences were worse than predicting none (1.04 against 0.54 J/m²). The dipole is unchecked. Where two metals' barriers were calculated to differ by 0.65 eV or more, the measured difference was typically a third of that, so a ranking of metals is the calculation's, and may not hold in real contacts. The 25 electron barriers that were calculated at 0.6 eV or less, with 1.5 eV or more for holes, were 0.5 eV too low on average. About a fifth of the library was added after this comparison: most of its magnets, ordered alloys and semimetals, every crystal of over 24 atoms, and those with Pr, Nd or a noble gas. Eleven electron barriers with those metals, seven of them Cr's, were then 0.77 eV off, or 0.43 without Cr on BN, which was 2.2 eV too low. Three more were stopped unfinished.", "properties": {"electron barrier": {"bar": "missed, with an error in a change of substrate of 0.63 eV, against a bar of 0.40 and 1.31 for predicting no change", "least_change_taken_as_resolved": "0.65 eV"}, "hole barrier": {"bar": "missed, with an error in a change of substrate of 0.80 eV, against a bar of 0.40 and 1.71 for predicting no change", "least_change_taken_as_resolved": "0.8 eV"}}, "failed": {"a barrier's change between two metals on one substrate": "an error of 0.44 eV, against a bar of 0.40 and 0.38 for predicting no change", "work of separation": "an error in a change of 1.04 J/m², against a bar of 0.45 and 0.54 for predicting no change"}}, "known_limit": "Against measurements of liquid metals on crystals with a gap, this method's works of separation did worse than predicting no change. They are those of ideal, clean faces, and can be many times the measured ones, above all on diamond, SiC and nitrides. Our DFT code often warns that a k-mesh, which is shifted off Γ, lacks the crystal's symmetry. For 107 bulk crystals with that warning, the HSE06 gaps were within 0.1 eV of VASP's. Its effect on the slabs is untested.", "warnings": ["Nothing tests whether the two crystals would react, or whether this interface could be grown. Other faces, endings or oxygen contents can give very different values."], "substrate": {"formula": "LiI", "space_group": "Fm-3m", "lattice_lengths_A": [5.97, 5.97, 5.97], "face": "(100)", "cells_in_the_ending": 1, "outer_planes_before_relaxing": "LiI, LiI at 3.0 Å", "hse06_gap_eV": 4.96, "spin_orbit_coupling_included": true, "bare_ionisation_energy_eV": 6.15, "bare_electron_affinity_eV": 1.19}, "film": {"formula": "PtSb", "space_group": "P6_3/mmc", "lattice_lengths_A": [4.16, 4.16, 5.52], "face": "(10-10)", "cells_in_the_ending": 1, "outer_planes_before_relaxing": "Sb, Pt₂ at 1.2 Å, Sb at 2.4 Å", "bare_work_function_eV": 4.69}, "fit": "3 cells of PtSb(10-10) on 4 of LiI(100), with [1-210] along [011], in 71.3 Å² and 104 atoms; the film is strained by +2.0% and +1.5% in the plane and −1.8% along its normal", "values": {"electron_barrier_eV": 3.38, "hole_barrier_eV": 1.58, "work_of_separation_J_per_m2": 0.28, "shortest_distance_across_A": 3.19, "interface_dipole_eV": 0.12}, "standard_errors": {}, "definitions": {"electron_barrier_eV": "The substrate's conduction edge less the Fermi level.", "hole_barrier_eV": "The Fermi level less the substrate's valence edge.", "work_of_separation_J_per_m2": "The energy to part the interface into two relaxed slabs, with the film still strained.", "shortest_distance_across_A": "The shortest distance between an atom of the substrate and one of the film.", "interface_dipole_eV": "How far joining raises the film's levels against the substrate's, from where a common vacuum level puts them."}, "search": ["the learned potential PET-MAD, with D3's dispersion, relaxed 32 placings, and has a work of separation of 0.31 J/m² for this one", "LiI ends, before relaxing and in one cell of its face, in LiI, LiI at 3.0 Å", "PtSb ends, before relaxing and in one cell of its face, in Sb, Pt₂ at 1.2 Å, Sb at 2.4 Å"], "other_endings": [], "bonding": "shortest distance across 3.19 Å (Sb–Li, the film's atom first); contacts within 1.17 times their covalent radii and 0.7 Å of both atoms' shortest: none", "structure": {"cell_A": [[4.222, 0.0, 0.0], [0.0, 16.886, 0.0], [0.0, 0.0, 48.0]], "symbols": "Li I Li I Li I Li I Li I Li I Li I Li I Li I Li I Li I Li I Li I Li I Li I Li I Li I Li I Li I Li I Li I Li I Li I Li I Li I Li I Li I Li I Sb Pt Pt Sb Sb Pt Pt Sb Sb Pt Pt Sb Sb Pt Pt Sb Sb Pt Pt Sb Sb Pt Pt Sb Sb Pt Pt Sb Sb Pt Pt Sb Sb Pt Pt Sb Sb Pt Pt Sb Sb Pt Pt Sb Sb Pt Pt Sb", "substrate_atoms": 56, "positions_from_the_learned_potential_A": [[0.01, 0.0, 7.5], [2.12, 2.11, 7.23], [2.12, 2.12, 10.16], [0.0, 16.88, 10.29], [0.0, 16.89, 13.21], [2.11, 2.11, 13.21], [2.11, 2.11, 16.2], [0.0, 0.0, 16.2], [-0.0, 16.89, 19.18], [2.11, 2.11, 19.18], [2.09, 2.11, 22.16], [4.21, 16.88, 22.19], [4.18, 16.88, 25.06], [2.09, 2.21, 25.13], [0.01, 4.22, 7.5], [2.12, 6.33, 7.23], [2.12, 6.34, 10.16], [0.0, 4.22, 10.29], [0.0, 4.22, 13.21], [2.11, 6.33, 13.21], [2.11, 6.33, 16.2], [4.22, 4.22, 16.2], [0.0, 4.22, 19.18], [2.11, 6.33, 19.18], [2.09, 6.35, 22.09], [4.22, 4.2, 22.06], [4.18, 4.22, 24.83], [2.09, 6.33, 24.96], [0.01, 8.44, 7.5], [2.12, 10.55, 7.23], [2.12, 10.56, 10.16], [0.0, 8.44, 10.29], [0.0, 8.44, 13.21], [2.11, 10.55, 13.21], [2.11, 10.55, 16.2], [-0.0, 8.44, 16.2], [0.0, 8.44, 19.18], [2.11, 10.55, 19.18], [2.12, 10.58, 22.17], [4.21, 8.46, 22.06], [4.2, 8.44, 24.83], [2.09, 10.46, 25.12], [0.01, 12.67, 7.5], [2.12, 14.77, 7.23], [2.12, 14.78, 10.16], [0.0, 12.66, 10.29], [0.0, 12.66, 13.21], [2.11, 14.78, 13.21], [2.11, 14.78, 16.2], [-0.0, 12.66, 16.2], [0.0, 12.66, 19.18], [2.11, 14.78, 19.18], [2.1, 14.79, 22.25], [4.21, 12.68, 22.19], [4.2, 12.66, 25.06], [2.09, 14.78, 25.31], [2.05, 3.5, 40.77], [4.16, 4.89, 39.59], [4.16, 2.1, 39.59], [2.05, 0.68, 38.62], [4.17, 3.5, 37.29], [2.05, 4.91, 36.18], [2.06, 2.08, 36.18], [4.17, 0.68, 35.04], [2.05, 3.5, 33.81], [4.16, 4.9, 32.67], [4.16, 2.09, 32.66], [2.06, 0.69, 31.56], [4.17, 3.46, 30.23], [2.05, 4.91, 29.29], [2.06, 2.07, 29.24], [4.17, 0.63, 28.1], [2.05, 14.75, 40.77], [4.16, 16.14, 39.59], [4.16, 13.36, 39.59], [2.05, 11.94, 38.62], [4.17, 14.75, 37.29], [2.05, 16.17, 36.18], [2.06, 13.34, 36.18], [4.17, 11.94, 35.04], [2.05, 14.76, 33.81], [4.17, 16.16, 32.67], [4.16, 13.35, 32.67], [2.06, 11.94, 31.56], [4.17, 14.75, 30.25], [2.06, 16.16, 29.28], [2.06, 13.34, 29.28], [4.17, 12.0, 28.1], [2.05, 9.12, 40.77], [4.16, 10.52, 39.59], [4.16, 7.73, 39.59], [2.05, 6.31, 38.62], [4.17, 9.12, 37.29], [2.05, 10.54, 36.18], [2.06, 7.71, 36.18], [4.17, 6.31, 35.04], [2.05, 9.13, 33.81], [4.16, 10.53, 32.65], [4.16, 7.73, 32.67], [2.05, 6.31, 31.58], [4.17, 9.17, 30.23], [2.06, 10.55, 29.23], [2.06, 7.71, 29.3], [4.17, 6.32, 28.17]], "relaxed_positions_A": [[0.01, 0.0, 7.5], [2.12, 2.11, 7.23], [2.12, 2.12, 10.16], [0.0, 16.88, 10.29], [0.0, 16.89, 13.21], [2.11, 2.11, 13.21], [2.11, 2.11, 16.2], [0.0, 0.0, 16.2], [0.0, 16.89, 19.18], [2.11, 2.11, 19.18], [2.1, 2.11, 22.2], [4.21, 16.88, 22.17], [4.19, 16.88, 25.04], [2.09, 2.19, 25.14], [0.01, 4.22, 7.5], [2.12, 6.33, 7.23], [2.12, 6.34, 10.16], [0.0, 4.22, 10.29], [0.0, 4.22, 13.21], [2.11, 6.33, 13.21], [2.11, 6.33, 16.2], [4.22, 4.22, 16.2], [0.0, 4.22, 19.18], [2.11, 6.33, 19.18], [2.1, 6.34, 22.11], [4.21, 4.21, 22.07], [4.2, 4.22, 24.88], [2.09, 6.33, 24.99], [0.01, 8.44, 7.5], [2.12, 10.55, 7.23], [2.12, 10.56, 10.16], [0.0, 8.44, 10.29], [0.0, 8.44, 13.21], [2.11, 10.55, 13.21], [2.11, 10.55, 16.2], [0.0, 8.44, 16.2], [0.0, 8.44, 19.18], [2.11, 10.55, 19.18], [2.11, 10.57, 22.2], [4.21, 8.46, 22.07], [4.2, 8.45, 24.88], [2.09, 10.48, 25.14], [0.01, 12.67, 7.5], [2.12, 14.77, 7.23], [2.12, 14.78, 10.16], [0.0, 12.66, 10.29], [0.0, 12.66, 13.21], [2.11, 14.78, 13.21], [2.11, 14.78, 16.2], [0.0, 12.66, 16.2], [0.0, 12.66, 19.18], [2.11, 14.78, 19.18], [2.1, 14.78, 22.3], [4.21, 12.68, 22.17], [4.2, 12.68, 25.04], [2.09, 14.77, 25.27], [2.05, 3.5, 40.8], [4.16, 4.89, 39.62], [4.16, 2.1, 39.62], [2.05, 0.68, 38.65], [4.17, 3.5, 37.32], [2.05, 4.91, 36.21], [2.06, 2.08, 36.21], [4.17, 0.68, 35.07], [2.05, 3.5, 33.84], [4.16, 4.89, 32.7], [4.17, 2.1, 32.69], [2.06, 0.68, 31.61], [4.17, 3.49, 30.24], [2.06, 4.9, 29.3], [2.06, 2.07, 29.28], [4.17, 0.65, 28.16], [2.05, 14.75, 40.8], [4.16, 16.14, 39.62], [4.16, 13.36, 39.62], [2.05, 11.94, 38.65], [4.17, 14.75, 37.32], [2.05, 16.17, 36.21], [2.06, 13.34, 36.21], [4.17, 11.94, 35.07], [2.05, 14.76, 33.84], [4.17, 16.15, 32.7], [4.17, 13.36, 32.7], [2.06, 11.94, 31.61], [4.17, 14.76, 30.24], [2.06, 16.17, 29.29], [2.06, 13.34, 29.29], [4.17, 11.98, 28.16], [2.05, 9.12, 40.8], [4.16, 10.52, 39.62], [4.16, 7.73, 39.62], [2.05, 6.31, 38.65], [4.17, 9.12, 37.32], [2.05, 10.54, 36.21], [2.06, 7.71, 36.21], [4.17, 6.31, 35.07], [2.05, 9.13, 33.84], [4.17, 10.53, 32.69], [4.17, 7.73, 32.7], [2.05, 6.31, 31.62], [4.17, 9.14, 30.24], [2.06, 10.55, 29.28], [2.06, 7.72, 29.3], [4.17, 6.31, 28.17]], "largest_force_eV_per_A": 0.034}, "run_times": ["structure search with the learned potential PET-MAD and D3 (104 atoms): 133 s on 16 vCPUs (AMD EPYC).", "r²SCAN+rVV10 potentials and edges of a bulk crystal in our DFT code (2 atoms): 4 s on 16 vCPUs (AMD EPYC).", "HSE06 band edges of a bulk crystal in our DFT code (2 atoms): 6 s on 16 vCPUs (AMD EPYC).", "r²SCAN+rVV10 relaxation of a slab in our DFT code, 3 runs (48 to 104 atoms): 21 to 205 s each on 16 vCPUs (AMD EPYC).", "r²SCAN+rVV10 single point of a slab in our DFT code, 3 runs (48 to 104 atoms): 20 to 280 s each on 16 vCPUs (AMD EPYC, Intel Xeon)."]}